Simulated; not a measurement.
{"material": "F-43m CuCl(110) on Pn-3m SiC₂N₄(110)", "family": "junctions of semiconductors and insulators", "design": {"substrate": "SiC2N4", "film": "CuCl", "fit": 1}, "method": "One abrupt interface between two stoichiometric slabs in vacuum, at 0 K, with the film strained to the substrate. Indices are on the axes of each space group's standard setting. Each crystal was relaxed beforehand in r²SCAN+rVV10 in VASP. The learned potential PET-MAD ranked its faces and endings, and with D3 chose the arrangement, and but for magnetic metals and some other magnets set the film's thinning and inner displacements and each slab's far face, which DFT holds as they are. r²SCAN+rVV10 in our DFT code (PAW, 480 eV, dipole correction) relaxed up to 6 Å on each side of the interface, and the same atoms of each slab alone, for up to three pairs of endings. The values are those of the pair with the highest work of separation less the cost of its two cuts, which is the potential's less what the bare slabs gain in DFT. Band edges are those of the unstrained bulk crystals in HSE06, plus any spin–orbit shift from r²SCAN in VASP, lined up by the atoms' potentials in each slab's middle, and followed to the interface along any field there.", "check_against_measurements": {"summary": "The valence offsets were compared with published measurements on 103 pairs, whatever face was measured, and the conduction offsets on 40, many of them derived from measured gaps. They were 0.91 and 0.93 eV off (root mean square). Half of the valence offsets were within 0.38 eV, but 19 missed by over 1 eV, and the worst by 3.9 eV. Sorted afterwards, those with a face that is said to be made neutral by a partly filled plane, or with a warning of a field, did no better than predicting no change, and those with a gap of over 6 eV were about 1.2 eV off. The work and the dipole are unchecked. About a fifth of the library was added after this comparison: most of its magnets, ordered alloys and semimetals, every crystal of over 24 atoms, and those with Pr, Nd or a noble gas.", "properties": {"valence offset": {"bar": "missed, with a mean error in a change of 0.92 eV, against a bar of 0.35 and 1.76 for predicting no change", "least_change_taken_as_resolved": "0.95 eV"}, "conduction offset": {"bar": "missed, with a mean error in a change of 0.70 eV, against a bar of 0.35 and 1.42 for predicting no change", "least_change_taken_as_resolved": "0.95 eV"}}}, "known_limit": "Our DFT code often warns that a k-mesh, which is shifted off Γ, lacks the crystal's symmetry. For 107 bulk crystals with that warning, the HSE06 gaps were within 0.1 eV of VASP's. Its effect on the slabs is untested.", "warnings": ["Nothing tests how far the two crystals would react in time, or whether this interface could be grown. Other faces, endings or oxygen contents can give very different values."], "caution": "Some of these results are doubtful; see the notes after them.", "substrate": {"formula": "SiC2N4", "space_group": "Pn-3m", "lattice_lengths_A": [6.639, 6.639, 6.639], "face": "(110)", "cells_in_the_ending": 1, "outer_planes_before_relaxing": "N, C at 1.0 Å, N at 2.0 Å (the cut goes through a plane of N₂, and leaves it partly filled, with N)", "on_the_relaxed_bare_face": "each element's outermost atom lies at a depth of 0.0 Å for N, 0.0 Å for C and 0.7 Å for Si", "hse06_gap_eV": 5.56, "r2scan_rvv10_gap_without_spin_orbit_coupling_eV": 4.79, "spin_orbit_coupling_included": false, "bare_ionisation_energy_eV": 7.14, "bare_electron_affinity_eV": 1.58}, "film": {"formula": "CuCl", "space_group": "F-43m", "lattice_lengths_A": [5.329, 5.329, 5.329], "face": "(110)", "cells_in_the_ending": 1, "outer_planes_before_relaxing": "CuCl, CuCl at 1.9 Å", "on_the_relaxed_bare_face": "each element's outermost atom lies at a depth of 0.0 Å for Cl and 1.0 Å for Cu", "note": "The lattice lengths are the unstrained crystal's, and the bare levels the strained film's.", "hse06_gap_eV": 2.36, "r2scan_rvv10_gap_without_spin_orbit_coupling_eV": 0.94, "spin_orbit_coupling_included": true, "bare_ionisation_energy_eV": 5.85, "bare_electron_affinity_eV": 3.48}, "fit": "3 cells of CuCl(110) on 1 of SiC₂N₄(110), with [1-1-2] along [001], in 62.3 Å² and 128 atoms; the film is strained by +1.7% and +1.7% in the plane and −2.2% along its normal", "values": {"valence_offset_eV": 1.45, "conduction_offset_eV": -1.75, "work_of_separation_J_per_m2": 0.24, "shortest_distance_across_A": 1.91, "interface_dipole_eV": 0.16, "alignment": "straddling (type I), with the lower conduction edge in CuCl and the higher valence edge in CuCl"}, "standard_errors": {"valence_offset_eV": 0.11, "conduction_offset_eV": 0.11, "interface_dipole_eV": 0.11}, "definitions": {"valence_offset_eV": "The film's valence edge less the substrate's.", "conduction_offset_eV": "The film's conduction edge less the substrate's.", "work_of_separation_J_per_m2": "The energy to part the interface into two relaxed slabs, with the film still strained.", "shortest_distance_across_A": "The shortest distance between an atom of the substrate and one of the film.", "interface_dipole_eV": "How far joining raises the film's levels against the substrate's, from where a common vacuum level puts them.", "standard_errors": "Rough allowances for tied endings, a field in a slab, charge in r²SCAN's bands or a semimetal's gap on the k-mesh. They aren't statistical, and leave out the method's own error."}, "search": ["the learned potential PET-MAD, with D3's dispersion, relaxed 32 placings, and has a work of separation of 0.20 J/m² for this one", "SiC₂N₄ ends, before relaxing and in one cell of its face, in N, C at 1.0 Å, N at 2.0 Å (the cut goes through a plane of N₂, and leaves it partly filled, with N)", "CuCl ends, before relaxing and in one cell of its face, in CuCl, CuCl at 1.9 Å"], "other_endings": [], "bonding": "shortest distance across 1.91 Å (Cu–N, the film's atom first); contacts within 1.17 times their covalent radii and 0.7 Å of both atoms' shortest: Cu–N 3.2 per nm² at 1.91 Å, Cu–Si 1.6 per nm² at 2.34 Å", "structure": {"cell_A": [[6.639, 0.0, 0.0], [0.0, 9.39, 0.0], [0.0, 0.0, 53.76]], "symbols": "N C N Si Si C C N N N N N N C C N N Si Si C C N N N N N N C C N N Si Si C C N N N N N N C C N N Si Si C C N N N N N C N Cu Cl Cu Cl Cu Cl Cu Cl Cu Cl Cu Cl Cu Cl Cu Cl Cu Cl Cu Cl Cu Cl Cu Cl Cu Cl Cu Cl Cu Cl Cu Cl Cu Cl Cu Cl Cu Cl Cu Cl Cu Cl Cu Cl Cu Cl Cu Cl Cu Cl Cu Cl Cu Cl Cu Cl Cu Cl Cu Cl Cu Cl Cu Cl Cu Cl Cu Cl Cu Cl Cu Cl", "substrate_atoms": 56, "positions_from_the_learned_potential_A": [[1.83, 4.97, 6.84], [1.46, 5.06, 7.95], [1.13, 5.14, 9.18], [6.59, 5.15, 10.28], [3.69, 0.44, 10.81], [4.73, 7.36, 10.41], [5.07, 2.67, 10.17], [3.88, 8.24, 10.66], [5.46, 6.46, 10.2], [4.66, 1.5, 10.06], [5.55, 3.74, 10.25], [2.43, 1.0, 11.71], [0.52, 5.23, 11.87], [1.7, 0.45, 12.54], [1.46, 4.98, 12.6], [0.97, 0.0, 13.34], [2.35, 4.69, 13.34], [0.0, 0.0, 14.71], [3.32, 4.69, 14.71], [4.98, 2.35, 14.71], [4.98, 7.04, 14.71], [4.29, 3.33, 14.71], [5.67, 1.37, 14.71], [4.29, 6.06, 14.71], [5.67, 8.02, 14.71], [2.35, 4.69, 16.08], [0.97, 0.0, 16.08], [1.66, 4.69, 17.06], [1.66, 0.0, 17.06], [0.97, 4.69, 18.04], [2.35, 0.0, 18.04], [0.0, 4.69, 19.4], [3.32, 0.0, 19.4], [4.98, 7.04, 19.4], [4.98, 2.35, 19.4], [4.29, 8.02, 19.4], [5.67, 6.06, 19.4], [4.29, 1.37, 19.4], [5.67, 3.33, 19.4], [2.35, 9.37, 20.79], [0.95, 4.66, 20.8], [1.36, 0.34, 21.36], [1.69, 4.95, 21.69], [0.37, 0.71, 21.95], [2.45, 5.28, 22.58], [6.45, 0.33, 23.52], [3.55, 5.06, 23.82], [4.91, 2.6, 23.99], [5.07, 7.29, 23.48], [4.07, 3.47, 23.87], [5.72, 1.72, 24.13], [4.87, 6.09, 23.54], [5.3, 8.46, 23.4], [1.09, 9.21, 24.5], [1.82, 8.31, 24.85], [2.63, 7.48, 25.23], [0.16, 2.69, 45.88], [0.67, 0.71, 46.92], [4.31, 3.32, 44.93], [1.84, 3.88, 44.84], [0.47, 2.86, 43.35], [0.57, 0.59, 42.83], [3.68, 2.78, 41.17], [1.52, 3.6, 41.17], [0.36, 2.78, 39.33], [0.41, 0.47, 39.33], [3.68, 2.78, 37.48], [1.52, 3.6, 37.49], [0.36, 2.78, 35.64], [0.41, 0.47, 35.64], [3.68, 2.78, 33.8], [1.52, 3.6, 33.8], [0.36, 2.78, 31.95], [0.41, 0.47, 31.96], [3.74, 2.74, 29.79], [1.63, 3.66, 30.25], [1.18, 2.62, 28.31], [0.73, 0.46, 28.23], [3.49, 2.78, 27.22], [1.69, 3.71, 26.28], [4.58, 5.82, 45.88], [5.1, 3.84, 46.92], [2.1, 6.45, 44.93], [6.27, 7.01, 44.84], [4.89, 5.99, 43.35], [4.99, 3.72, 42.83], [1.46, 5.91, 41.17], [5.94, 6.73, 41.17], [4.78, 5.91, 39.33], [4.84, 3.6, 39.33], [1.46, 5.91, 37.48], [5.94, 6.73, 37.49], [4.78, 5.91, 35.64], [4.84, 3.6, 35.64], [1.46, 5.91, 33.8], [5.94, 6.73, 33.8], [4.78, 5.91, 31.95], [4.84, 3.6, 31.96], [1.21, 5.92, 30.26], [5.84, 6.86, 30.15], [4.66, 6.05, 27.98], [5.16, 3.77, 28.35], [2.39, 5.72, 25.78], [6.23, 6.8, 26.6], [2.37, 8.95, 45.88], [2.89, 6.97, 46.92], [6.53, 0.19, 44.93], [4.06, 0.75, 44.84], [2.68, 9.12, 43.35], [2.78, 6.85, 42.83], [5.89, 9.04, 41.17], [3.73, 0.47, 41.17], [2.57, 9.04, 39.33], [2.62, 6.73, 39.33], [5.89, 9.04, 37.48], [3.73, 0.47, 37.49], [2.57, 9.04, 35.64], [2.62, 6.73, 35.64], [5.89, 9.04, 33.8], [3.73, 0.47, 33.8], [2.57, 9.04, 31.95], [2.62, 6.73, 31.96], [5.95, 9.18, 29.81], [3.81, 0.49, 30.2], [2.84, 8.75, 28.06], [2.51, 6.55, 28.4], [4.31, 7.75, 26.12], [4.12, 0.66, 26.73]], "relaxed_positions_A": [[1.83, 4.97, 6.84], [1.46, 5.06, 7.95], [1.13, 5.14, 9.18], [6.59, 5.15, 10.28], [3.69, 0.44, 10.81], [4.73, 7.36, 10.41], [5.07, 2.67, 10.17], [3.88, 8.24, 10.66], [5.46, 6.46, 10.2], [4.66, 1.5, 10.06], [5.55, 3.74, 10.25], [2.43, 1.0, 11.71], [0.52, 5.23, 11.87], [1.7, 0.45, 12.54], [1.46, 4.98, 12.6], [0.97, 0.0, 13.34], [2.35, 4.69, 13.34], [0.0, 0.0, 14.71], [3.32, 4.69, 14.71], [4.98, 2.35, 14.71], [4.98, 7.04, 14.71], [4.29, 3.33, 14.71], [5.67, 1.37, 14.71], [4.29, 6.06, 14.71], [5.67, 8.02, 14.71], [2.35, 4.69, 16.08], [0.97, 0.0, 16.08], [1.66, 4.69, 17.06], [1.66, 0.0, 17.06], [0.97, 4.69, 18.04], [2.35, 0.0, 18.04], [0.0, 4.69, 19.4], [3.32, 0.0, 19.4], [4.98, 7.04, 19.4], [4.98, 2.35, 19.4], [4.29, 8.02, 19.4], [5.67, 6.06, 19.4], [4.29, 1.37, 19.4], [5.67, 3.33, 19.4], [2.33, 9.37, 20.76], [0.98, 4.69, 20.76], [1.34, 0.34, 21.34], [1.53, 4.69, 21.83], [0.34, 0.69, 21.91], [2.08, 4.62, 22.91], [6.21, 0.48, 23.42], [3.3, 5.25, 23.91], [4.96, 2.99, 24.03], [4.53, 7.62, 23.16], [4.42, 4.05, 24.25], [5.54, 1.96, 23.85], [4.07, 6.5, 23.04], [4.96, 8.74, 23.18], [0.66, 9.38, 24.59], [1.47, 8.54, 24.92], [2.3, 7.75, 25.31], [0.17, 2.67, 45.79], [0.69, 0.68, 46.84], [4.33, 3.29, 44.84], [1.86, 3.86, 44.75], [0.48, 2.83, 43.27], [0.58, 0.56, 42.75], [3.69, 2.76, 41.08], [1.53, 3.57, 41.09], [0.37, 2.76, 39.24], [0.42, 0.44, 39.24], [3.69, 2.76, 37.4], [1.53, 3.57, 37.4], [0.37, 2.76, 35.55], [0.42, 0.44, 35.56], [3.69, 2.76, 33.71], [1.53, 3.57, 33.72], [0.37, 2.76, 31.87], [0.42, 0.44, 31.87], [3.81, 2.79, 29.8], [1.63, 3.57, 30.11], [0.71, 2.68, 28.1], [0.79, 0.45, 28.15], [3.38, 2.71, 27.22], [1.68, 3.79, 26.28], [4.6, 5.8, 45.79], [5.11, 3.81, 46.84], [2.11, 6.42, 44.84], [6.28, 6.99, 44.75], [4.91, 5.96, 43.27], [5.01, 3.69, 42.75], [1.48, 5.89, 41.08], [5.96, 6.7, 41.09], [4.8, 5.89, 39.24], [4.85, 3.57, 39.24], [1.48, 5.89, 37.4], [5.96, 6.7, 37.4], [4.8, 5.89, 35.55], [4.85, 3.57, 35.56], [1.48, 5.89, 33.71], [5.96, 6.7, 33.72], [4.8, 5.89, 31.87], [4.85, 3.57, 31.87], [1.2, 5.81, 30.27], [5.85, 6.83, 30.03], [4.65, 6.31, 28.03], [5.16, 3.76, 28.24], [2.19, 5.92, 25.87], [5.99, 6.65, 26.26], [2.38, 8.93, 45.79], [2.9, 6.94, 46.84], [6.54, 0.16, 44.84], [4.07, 0.73, 44.75], [2.7, 9.09, 43.27], [2.79, 6.82, 42.75], [5.9, 9.02, 41.08], [3.74, 0.44, 41.09], [2.58, 9.02, 39.24], [2.64, 6.7, 39.24], [5.9, 9.02, 37.4], [3.74, 0.44, 37.4], [2.58, 9.02, 35.55], [2.64, 6.7, 35.56], [5.9, 9.02, 33.71], [3.74, 0.44, 33.72], [2.58, 9.02, 31.87], [2.64, 6.7, 31.87], [6.02, 9.2, 29.75], [3.85, 0.49, 30.13], [3.02, 8.76, 28.12], [2.44, 6.57, 28.36], [4.09, 7.7, 25.98], [4.18, 0.68, 26.66]], "largest_force_eV_per_A": 0.034}, "notes_on_the_results": {"warnings": ["The slab of SiC₂N₄ carries a field, by which its levels are put 0.71 eV higher at the interface than in its middle. The values are less sure for that.", "Alone, the slab of SiC₂N₄ has states deep in its gap, as a face that isn't fully reconstructed does. Its bare levels, the dipole and the work may therefore be far from a real surface's, and so may the line-up where the crystals hardly bond.", "The joined cell has next to no gap in r²SCAN, so the offsets depend on how the states there are filled.", "The joined cell has rearranged, moving an atom of N in SiC₂N₄ by 2.7 Å and an atom of Cu in CuCl by 2.3 Å, and another search could end elsewhere.", "Alone, the slab of SiC₂N₄ has rearranged, moving an atom of N by 3.4 Å. Its bare levels are that slab's, and the work is measured against it.", "Alone, the slab of CuCl has rearranged, moving an atom of Cu by 1.3 Å. Its bare levels are that slab's, and the work is measured against it."]}, "run_times": ["structure search with the learned potential PET-MAD and D3 (128 atoms): 406 s on 16 vCPUs (Intel Xeon).", "r²SCAN+rVV10 potentials and edges of a bulk crystal in our DFT code, 2 runs (2 to 14 atoms): 4 to 5 s each on 16 vCPUs (AMD EPYC).", "HSE06 band edges of a bulk crystal in our DFT code, 2 runs (2 to 14 atoms): 5 to 7 s each on 16 vCPUs (AMD EPYC).", "r²SCAN+rVV10 relaxation of a slab in our DFT code, 4 runs (56 to 128 atoms): 83 to 2,537 s each on 16 vCPUs (Intel Xeon).", "r²SCAN+rVV10 single point of a slab in our DFT code, 3 runs (56 to 128 atoms): 30 to 149 s each on 16 vCPUs (Intel Xeon)."]}